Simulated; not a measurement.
{"formula": "Li3PmBi2", "space_group": "P-3m1", "property": "orbital make-up of the electronic states", "method": {"name": "r²SCAN, with Löwdin's projections of the states", "program": "our DFT code", "known_error": "In our tests on 61 crystals, our DFT code and VASP agreed within 0.05 eV on a centre and 1 point on a share nine times in ten, but another choice of orbitals often changes a share by 10 to 60% of itself, and typically moves a centre by 0.1 eV, or by 0.3 for an early metal's d and 0.7 for a metal's p."}, "notes": ["Our DFT code projects the states on free atoms' orbitals, made orthogonal by Löwdin's method, and our own script averages over energy, so counts and shares are approximate.", "A shell's centre is the mean energy of the middle 80% of its filled states, over all its element's atoms, and its marks are the means around their 10% and 90% points. Its count includes its share of the bonds, so a formally empty shell has one too.", "Energies are from the Fermi level, and states are counted down to −17 eV. A shell may have gaps between its marks, so its centre is a mean and needn't be a level. Weight in a distant band can pull a mark far out, and the centre too.", "Densities of states are of both spins, and are converged to about 5%, except beside narrow peaks and in dips. Those at the Fermi level are averaged over about 0.1 eV, so beside a steep edge they take in its tail.", "The rest of the states lies in shells that aren't named, such as most elements' outer s, or in no orbital, as between the atoms. Most metals' empty p shells aren't projected on, so their neighbours' counts and shares take in part of that weight.", "The d shell of Pm is wide enough to take in part of the neighbours' states, so its weight in the filled states and at the Fermi level can be too high.", "These states are calculated without spin–orbit coupling, which would split Bi 6p.", "The remaining notes are on the crystal's structure and ground state.", "Pm is calculated as trivalent, with its 4f electrons held in the core, so their moment and levels are left out. Its PAW file is pslibrary's, regenerated with an added f projector that was set by agreement with VASP.", "The ground state's values with spin–orbit coupling are our DFT code's without it, plus the changes that VASP finds in r²SCAN, since our DFT code can't add it with our PAW files that hold 4f electrons in the core."], "caution": "The crystal's structure or ground state is in some doubt; see the notes after the results.", "values": {"filled_shells": {"Pm 5d": {"electrons_per_atom": 2.0, "centre_eV": null, "lower_mark_eV": null, "upper_mark_eV": -1.4}, "Bi 6s": {"electrons_per_atom": 1.7, "centre_eV": -11.01, "lower_mark_eV": -11.3, "upper_mark_eV": -10.1}, "Bi 6p": {"electrons_per_atom": 4.3, "centre_eV": -2.49, "lower_mark_eV": -3.8, "upper_mark_eV": -1.3}}, "states_at_the_fermi_level_per_eV_per_atom": 0.027, "mean_states_per_eV_per_atom_in_ranges_from_the_fermi_level": {"−1.5 to 0 eV": 0.18, "−0.3 to 0 eV": 0.015, "0 to 0.3 eV": 0.088, "0 to 1.5 eV": 0.3}, "shares_at_the_fermi_level_percent": {"Pm 5d": 65, "Bi 6p": 23, "the rest": 11}, "states_at_the_fermi_level_per_eV_per_atom_of_its_element": {"Pm 5d": 0.1, "Bi 6s": 0.0, "Bi 6p": 0.019}}, "structure": {"cell": {"a": 4.675, "c": 7.441}, "sites": [["Li", "1a", 0, 0, 0], ["Li", "2d", "1/3", "2/3", 0.1465], ["Pm", "1b", 0, 0, 0.5], ["Bi", "2d", "1/3", "2/3", 0.7522]], "relaxed_in": "r²SCAN", "starting_structure": "a guess, made by putting other elements into another crystal's structure, and relaxing or resizing it with learned potentials"}, "ground_state": {"method": "r²SCAN", "program": "our DFT code", "energy_above_hull_meV_per_atom": 0, "magnetic_order_without_4f_moments": "none"}, "notes_on_the_results": {"notes": ["Part of Pm 5d lies far down, among the s bands, which pull its lower mark down to −7.4 eV, and can pull its centre too, which comes out at −2.51 eV, so neither is given as a value.", "Within 1.5 eV of the Fermi level the density of states, per eV and atom and averaged over about 0.1 eV, is highest (0.54) at the lower end of that range. Within 1.5 eV of the Fermi level it is lowest (0.012) at −0.10 eV.", "The remaining notes are on the crystal's structure and ground state.", "The ground state's bands, in r²SCAN, touch or overlap only slightly, and that functional can close a real gap."]}, "run_times": {"this_property": ["Our DFT code, r²SCAN single point with density of states (6 atoms, 405 k-points, 2,304-point k-mesh for the density of states): 5 s on 16 vCPUs (AMD EPYC)."]}}